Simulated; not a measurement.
{"formula": "NiV2Te6", "space_group": "C2/m", "property": "Bader charges", "method": {"name": "r²SCAN+rVV10, with Bader's analysis of the density", "program": "our DFT code", "known_error": "In our tests on over 100 crystals, our DFT code's and VASP's mean charges of an element differed by 0.01 e in the median, and by about 0.3 e at most, in perchlorates, where our DFT code's match a calculation with all the electrons."}, "notes": ["Sites are numbered by element in the order of the structure's list, and are given only where an element's atoms differ by 0.05 e or more.", "A Bader charge is not an oxidation state: in a salt it's usually smaller, and in an alloy it also counts how the atoms share the space.", "Our own script averages the atoms' charges, and gives any maximum of the density on a bond between two like atoms of a non-metal or metalloid to those atoms.", "Electrons between the atoms, as in an electride, count as an atom's unless the density has a maximum there.", "The values leave out spin–orbit coupling.", "The remaining notes are on the crystal's structure and ground state.", "r²SCAN+rVV10 can give a metal moments that are too large, or that the real one lacks, and can choose the wrong order."], "caution": "The crystal's structure or ground state is in some doubt; see the notes after the results.", "values": {"mean_charges_e": {"Ni": 0.08, "V": 1.12, "Te": -0.39}, "charges_of_unlike_sites_e": {"Te1": -0.37, "Te2": -0.36, "Te3": -0.43}, "mean_basin_volumes_Å3": {"Ni": 15.0, "V": 11.1, "Te": 31.5}}, "structure": {"cell": {"a": 13.402, "b": 3.488, "c": 10.912, "beta": 117.54}, "sites": [["Ni", "2a", 0, 0, 0], ["V", "4i", 0.3274, 0, 0.7121], ["Te", "4i", 0, 0, 0.7718], ["Te", "4i", 0.2076, 0, 0.121], ["Te", "4i", 0.3382, 0, 0.4589]], "relaxed_in": "r²SCAN+rVV10", "starting_structure": "a guess, made by putting other elements into a structure that a learned potential had relaxed, and scaling its cell"}, "ground_state": {"method": "r²SCAN+rVV10", "program": "our DFT code", "energy_above_hull_meV_per_atom": 181, "magnetic_order": "antiferromagnetic"}, "notes_on_the_results": {"notes": ["The remaining notes are on the crystal's structure and ground state.", "A non-collinear magnetic order, of which none was calculated, is likely to be lower."]}, "run_times": {"this_property": ["Our DFT code, r²SCAN+rVV10 single point with Bader charges (18 atoms, 200 k-points, spin-polarised): 2.1 min on 16 vCPUs (AMD EPYC)."]}}